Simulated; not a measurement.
{"material": "epitaxial BaTiO₃ on Ge(001), with 0 added O atoms", "what": "A dielectric film's permittivity, and the inverse capacitance of its ideal interface, calculated in r²SCAN+rVV10", "check_against_measurements": "Neither the interface capacitance nor the permittivity was checked against measurements on such a channel. On six capacitors the same method's interface capacitance failed its check, doing worse than guessing. So it is only this model interface's, and shouldn't be taken for a real device's.", "starting_cell": "A slab has 20 Å of the channel, at r²SCAN's lattice from VASP, under 15 Å of the insulator, in a cell of 65 Å² with vacuum on both sides. Hydrogen closes the channel's back, and one of its deep planes is held. The film's crystal is of the Pm-3m type, strained in the plane by +0.5%. The channel's top atoms form rows of dimers, with half a layer of Ba in their troughs, and the film begins and ends with a plane of its alkaline-earth oxide. The interface has no added oxygen, or one O on each atom of a dimer (four a cell), or one within each dimer too (six). Each was started at three shifts. r²SCAN in our DFT code (PAW, 500 eV) relaxed 9 slabs, to 0.04 eV/Å. The lowest sound one with each amount of oxygen is kept. This one is 4.2 eV above the lowest that was kept, in r²SCAN, with oxygen priced where Ge and quartz-like GeO₂ coexist. The runs that made it aren't among those below.", "relaxation": "r²SCAN+rVV10 in our DFT code relaxed that cell again, to 0.01 eV/Å, on r²SCAN's lattice, at which it leaves the channel in slight tension (about 0.6% in Ge), with no spin and with only its lowest 3 Å held. No atom moved more than 0.38 Å. It wasn't searched for unstable modes.", "warnings": ["The channel is only about 2 to 3 nm thick, so it is a quantum well and not a wafer's inversion layer. The inverse capacitance includes the carriers' depth in it, and so depends on its thickness, on their sign and density, and on whether the interface holds them. In many such cells they spread through the whole well.", "The k-mesh is too coarse to resolve the subbands away from Γ, or any other valleys, and there is no spin–orbit coupling. Neither effect was tested."], "definitions": "The permittivity is along the film's normal. For a film of thickness t, 1/C per area is t/(ε ε₀) plus this one interface's inverse capacitance, and a capacitor's other interface adds its own. t counts from an arbitrary plane between the two sides, at the height 29.42 Å in the structure below, and each Å by which that plane is moved into the film adds 11.29/ε m²/F. A negative value only means that the film acts thinner than t. The added oxide thickness is the same quantity in Å of SiO₂. The channel's quantum capacitance is left out, and is a further term in series, which can be far larger.", "with_relaxed_ions": {"method": "r²SCAN+rVV10, on 3×3 k-points with 0.026 eV of Fermi–Dirac smearing. A charged sheet over the film draws in 3×10¹² holes per cm², and the values come from a straight line through the potential's change in the film. The ions relax in its field, at 0 K, with the film free along its normal and in shear but clamped in its plane. Constant forces cancel those that the first relaxation left.", "program": "Our DFT code (PAW, 500 eV)", "known_error": "The inverse capacitance depends on the model by several m²/F. Two of CaF₂ on Si(111), with 20 and 30 Å of Si, differ by 3.2. Four of SiO₂ on Si(001), with different bonding, were nearly 5 apart in a trial, which missed our bar of 2.9. The permittivity's error is unknown here. In thicker, unstrained crystalline films on metals it was a median of 4% from measurements, but four of five above 30 were 18 to 110% too high.", "warnings": ["Some of these results are doubtful; see the notes after them."], "why_null": "The field in the film is too small, or of the wrong sign, to give a permittivity.", "errors_from_the_lines_bend_and_any_leak_alone": {"permittivity": 500.0, "inverse_capacitance_m2_per_F": 0.6}, "static_permittivity": null, "inverse_interface_capacitance_m2_per_F": null, "added_oxide_thickness_A": null, "notes_on_the_results": {"warnings": ["The gate stack's results may be far off because 0.6% of the carriers leaked into the film. Try fewer carriers or a smaller smearing width. If the film atoms closest to the channel are conducting, move dielectric_boundary past them.", "The gate stack's results may be inaccurate because the permittivity varies by 190.2% near the middle of the film. Use a thicker film of one material.", "The film's permittivity is -243, but a stable dielectric's is at least 1. Check that the film's structure is stable, and that none of its atoms are conducting."]}}, "with_frozen_ions": {"method": "r²SCAN+rVV10, on 3×3 k-points with 0.026 eV of Fermi–Dirac smearing. A charged sheet over the film draws in 3×10¹² holes per cm², and the values come from a straight line through the potential's change in the film. The ions are frozen.", "program": "Our DFT code (PAW, 500 eV)", "known_error": "The inverse capacitance depends on the model by several m²/F. Two of CaF₂ on Si(111), with 20 and 30 Å of Si, differ by 3.2. Four of SiO₂ on Si(001), with different bonding, were nearly 5 apart in a trial, which missed our bar of 2.9. The permittivity's error is unknown here. In thicker, unstrained crystalline films on metals it was 5% too high on average.", "warnings": ["Some of these results are doubtful; see the notes after them."], "errors_from_the_lines_bend_and_any_leak_alone": {"permittivity": 0.2, "inverse_capacitance_m2_per_F": 0.4}, "electronic_permittivity": 5.72, "inverse_interface_capacitance_m2_per_F": 9.7, "added_oxide_thickness_A": 3.3, "notes_on_the_results": {"warnings": ["The gate stack's results may be far off because 0.6% of the carriers leaked into the film. Try fewer carriers or a smaller smearing width. If the film atoms closest to the channel are conducting, move dielectric_boundary past them.", "The gate stack's results may be inaccurate because the permittivity varies by 2.9% near the middle of the film. Use a thicker film of one material."]}}, "structure": {"about": "As relaxed above.", "cell_in_the_plane_A": [[8.033, 0.0], [0.0, 8.033]], "symbols": "Ge Ge Ge Ge Ge Ge Ge Ge Ge Ge Ge Ge Ge Ge Ge Ge Ge Ge Ge Ge Ge Ge Ge Ge Ge Ge Ge Ge Ge Ge Ge Ge Ge Ge Ge Ge Ge Ge Ge Ge Ge Ge Ge Ge Ge Ge Ge Ge Ge Ge Ge Ge Ge Ge Ge Ge Ge Ge Ge Ge H H H H H H H H Ba Ba O O O Ba O Ba Ba Ba Ti Ti O O Ti O Ti O O O O O O O O Ba O Ba Ba Ba Ti Ti O O Ti O Ti O O O O O O O O Ba O Ba Ba Ba Ti Ti O O Ti O Ti O O O O O O O O Ba O Ba Ba Ba", "positions_A": "0.68 4.02 27.24; 0.68 0.00 27.24; 3.33 0.00 27.24; 3.33 4.02 27.24; 0.20 6.03 25.75; 0.20 2.01 25.75; 3.81 6.03 25.75; 3.81 2.01 25.75; 2.01 6.03 24.14; 2.01 2.01 24.14; 6.02 6.03 24.49; 6.02 2.01 24.49; 2.01 4.02 22.79; 2.01 0.00 22.79; 6.02 0.00 23.04; 6.02 4.02 23.04; -0.06 4.02 21.51; -0.06 0.00 21.51; 4.08 0.00 21.51; 4.08 4.02 21.51; -0.04 6.03 20.10; -0.04 2.01 20.10; 4.06 6.03 20.10; 4.06 2.01 20.10; 2.01 6.03 18.73; 2.01 2.01 18.73; 6.02 6.03 18.66; 6.02 2.01 18.66; 2.01 4.02 17.32; 2.01 0.00 17.32; 6.02 0.00 17.26; 6.02 4.02 17.26; 0.01 4.02 15.88; 0.01 0.00 15.88; 4.00 0.00 15.88; 4.00 4.02 15.88; 0.01 6.03 14.47; 0.01 2.01 14.47; 4.01 6.03 14.47; 4.01 2.01 14.47; 2.01 6.03 13.06; 2.01 2.01 13.06; 6.02 6.03 13.08; 6.02 2.01 13.08; 2.01 4.02 11.65; 2.01 0.00 11.65; 6.02 0.00 11.67; 6.02 4.02 11.67; 0.00 4.02 10.26; 0.00 0.00 10.26; 4.02 0.00 10.26; 4.02 4.02 10.26; 0.00 6.03 8.85; 0.00 2.01 8.85; 4.02 6.03 8.85; 4.02 2.01 8.85; 2.01 6.02 7.47; 2.01 2.01 7.47; 6.02 6.02 7.47; 6.02 2.01 7.47; 2.01 4.83 6.50; 2.01 7.22 6.50; 2.01 3.21 6.50; 2.01 0.81 6.50; 6.02 4.83 6.50; 6.02 7.22 6.50; 6.02 0.81 6.50; 6.02 3.21 6.50; 6.02 6.02 28.13; 6.02 2.01 28.13; 5.98 6.05 42.68; 5.99 2.04 42.68; 1.97 6.06 42.68; 4.01 4.00 42.63; 1.97 2.04 42.68; 4.01 -0.02 42.63; 8.06 4.00 42.63; 8.06 -0.02 42.63; 6.06 5.97 40.81; 6.06 1.96 40.81; 5.99 4.06 40.77; 6.00 0.04 40.77; 2.05 5.97 40.77; 3.97 6.04 40.77; 2.05 1.96 40.77; 3.97 2.03 40.77; 1.98 4.06 40.77; 1.98 0.04 40.77; 7.98 6.04 40.77; 7.97 2.03 40.77; 5.99 6.05 38.72; 5.99 2.04 38.72; 1.97 6.06 38.77; 4.02 4.00 38.73; 1.97 2.04 38.77; 4.02 -0.02 38.73; 8.04 4.00 38.73; 8.04 -0.02 38.73; 6.08 5.95 36.79; 6.08 1.94 36.79; 5.99 4.08 36.75; 5.99 0.06 36.75; 2.07 5.95 36.75; 3.95 6.05 36.77; 2.07 1.94 36.75; 3.95 2.03 36.77; 1.98 4.08 36.79; 1.97 0.06 36.79; 7.95 6.05 36.77; 7.95 2.03 36.77; 5.99 6.05 34.73; 5.99 2.04 34.73; 1.96 6.06 34.83; 4.04 4.00 34.79; 1.96 2.04 34.83; 4.04 -0.02 34.79; 8.03 4.00 34.79; 8.03 -0.02 34.79; 6.07 5.96 32.75; 6.07 1.94 32.75; 5.99 4.08 32.70; 5.99 0.06 32.70; 2.06 5.98 32.77; 3.97 6.05 32.77; 2.06 1.97 32.77; 3.97 2.03 32.77; 1.98 4.06 32.83; 1.98 0.04 32.83; 7.96 6.05 32.76; 7.96 2.03 32.76; 5.99 6.06 30.70; 5.99 2.04 30.70; 1.97 6.05 30.94; 3.93 4.00 30.88; 1.97 2.03 30.94; 3.93 -0.01 30.88; 8.13 4.00 30.88; 8.13 -0.01 30.88"}, "run_times": ["r²SCAN+rVV10 relaxation of the stack in our DFT code (138 atoms): 1,176 s on 16 vCPUs (AMD EPYC).", "r²SCAN+rVV10 gating of the stack with frozen ions in our DFT code (138 atoms): 860 s on 16 vCPUs (AMD EPYC).", "r²SCAN+rVV10 gating of the stack with relaxed ions in our DFT code (138 atoms): 2,796 s on 32 vCPUs (AMD EPYC)."]}